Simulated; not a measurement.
{"step": "CHNH* → CNH* + H*", "face": "Ni₂Al₃(10-11)", "method": "r²SCAN+rVV10 single points in two plane-wave PAW programs, our DFT code and VASP 6.6.1 (at 600 eV, mostly on its GW or hard potentials, with real-space projectors and from a rough start in RPBE), on a saddle and the minima on its two sides, as rev-vdW-DF2 made them from a learned potential's path. They share the slab of 90 atoms, the k-mesh and the smearing. Both values are without spin, so that they can be compared. rev-vdW-DF2 found no moment at the saddle, though r²SCAN may have a lower, magnetic state. The minima needn't be the lowest states of the reactants and products, and a star marks what is adsorbed. This tests the programs, and says nothing of the functional's own error.", "bonded": {"before": "C to 2 Al; N to 2 Al", "top": "C to 3 Al; H to 1 Al; N to 2 Al", "after": "C to 4 Al; H to 1 Al; N to 2 Al"}, "top_above_the_minimum_before_it_eV": {"our DFT code": 2.148, "VASP": 2.137, "difference": "0.011 eV, 0.5% of their mean size"}, "top_above_the_minimum_after_it_eV": {"our DFT code": 0.807, "VASP": 0.807, "difference": "0.000 eV, 0.0% of their mean size"}, "run_times": ["r²SCAN+rVV10 single point on a slab in our DFT code, with a search for lower electronic states, 3 runs (94 atoms): 140 to 191 s each on 16 vCPUs (AMD EPYC, Intel Xeon)."]}